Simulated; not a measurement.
{"formula": "Nb4S9Br8", "space_group": "I4mm", "property": "orbital make-up of the electronic states", "method": {"name": "r²SCAN+rVV10, with Löwdin's projections of the states", "program": "our DFT code", "known_error": "In our tests on 61 crystals, our DFT code and VASP agreed within 0.05 eV on a centre and 1 point on a share nine times in ten, but another choice of orbitals often changes a share by 10 to 60% of itself, and typically moves a centre by 0.1 eV, or by 0.3 for an early metal's d and 0.7 for a metal's p."}, "notes": ["Our DFT code projects the states on free atoms' orbitals, made orthogonal by Löwdin's method, and our own script averages over energy, so counts and shares are approximate.", "A shell's centre is the mean energy of the middle 80% of its filled states, over all its element's atoms, and its marks are the means around their 10% and 90% points. Its count includes its share of the bonds, so a formally empty shell has one too.", "Energies are from the valence-band top, and states are counted down to −17 eV. A shell may have gaps between its marks, so its centre is a mean and needn't be a level. Weight in a distant band can pull a mark far out, and the centre too.", "The shares of the highest filled and the lowest empty state are means over any states that are degenerate with them. Those within 0.3 eV can differ, since a flatter band nearby can outweigh that state.", "The rest of the states lies in shells that aren't named, such as most elements' outer s, or in no orbital, as between the atoms. Most metals' empty p shells aren't projected on, so their neighbours' counts and shares take in part of that weight.", "These states are calculated without spin–orbit coupling, which would split Br 4p."], "caution": "The crystal's structure or ground state is in some doubt; see the notes after the results.", "values": {"filled_shells": {"Nb 4d": {"electrons_per_atom": 3.9, "centre_eV": null, "lower_mark_eV": null, "upper_mark_eV": -0.9}, "S 3p": {"electrons_per_atom": 4.2, "centre_eV": -3.8, "lower_mark_eV": null, "upper_mark_eV": -1.1}, "Br 4p": {"electrons_per_atom": 5.3, "centre_eV": -2.11, "lower_mark_eV": -3.7, "upper_mark_eV": -0.9}}, "shares_within_0.3_eV_of_the_valence_band_top_percent": {"Nb 4d": 54, "Br 4p": 27, "S 3p": 16, "the rest": 3}, "shares_within_0.3_eV_of_the_conduction_band_bottom_percent": {"Nb 4d": 67, "Br 4p": 21, "S 3p": 8, "the rest": 3}, "shares_of_the_highest_filled_state_percent": {"Nb 4d": 53, "Br 4p": 27, "S 3p": 17, "the rest": 3}, "shares_of_the_lowest_empty_state_percent": {"Nb 4d": 70, "Br 4p": 19, "S 3p": 7, "the rest": 4}}, "structure": {"cell": {"a": 12.776, "c": 6.954}, "sites": [["Nb", "8d", 0.1841, 0, 0], ["S", "2a", 0, 0, 0.109], ["S", "8c", 0.1357, 0.1357, 0.7559], ["S", "8c", 0.1977, 0.1977, 0.0026], ["Br", "8d", 0.2336, 0, 0.3479], ["Br", "8d", 0.3615, 0, 0.852]], "relaxed_in": "r²SCAN+rVV10", "starting_structure": "a guess, made by putting other elements into another crystal's structure, and relaxing or resizing it with learned potentials"}, "ground_state": {"method": "r²SCAN+rVV10", "program": "our DFT code", "energy_above_hull_meV_per_atom": 42, "magnetic_order": "none"}, "notes_on_the_results": {"notes": ["Part of Nb 4d lies far down, among the s bands, which pull its lower mark down to −10.1 eV, and can pull its centre too, which comes out at −3.60 eV, so neither is given as a value.", "Part of S 3p lies far down, among the s bands, which pull its lower mark down to −6.6 eV, so that isn't given as a value.", "The remaining notes are on the crystal's structure and ground state.", "In our tests on crystals of molecules, so narrow a gap in r²SCAN+rVV10 was typically 25 to 40% narrower than HSE06's."]}, "run_times": {"this_property": ["Our DFT code, r²SCAN+rVV10 single point with density of states (21 atoms, 4×4×4 k-mesh, 9×9×9 k-mesh for the density of states): 2.1 min on 16 vCPUs (Intel Xeon)."]}}